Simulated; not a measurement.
{"reaction": "Pt(CH3)2(cod) + HI → Pt(CH3)(cod)I + CH4", "what": "Protolysis in the gas: the I of HI takes the place of CH3 on Pt, and that leaves with its H.", "abbreviations": {"cod": "1,5-cyclooctadiene, C8H12"}, "about": "One reaction of two uncharged molecules in the gas. The first is a precursor for atomic layer or chemical vapour deposition, a fragment of one or the product of its earlier exchanges, and the other a co-reactant, etchant, by-product or radical that it may meet. Such reactions run where doses overlap, and are only analogues of those on a surface. The reaction was listed by rule, so the same pair may react faster in another way, and its molecules may never have been made. Each is taken as a monomer, though some, such as BH3 and many of Al's, dimerise. Formulas show which atoms are joined, and no multiple bonds.", "method": {"program": "PySCF 2.15.1, in Gaussian basis sets with density fitting. Elements beyond Kr have scalar-relativistic core potentials, and lighter ones no relativity.", "search": "The learned potential OrbMol-v2 searched each molecule's shapes, conformers and spins. It sought the path from random guesses with the bonds half made, and by drawing the free molecules together, and followed each saddle down on both sides. Isomers of one complex are taken to interconvert freely.", "structures": "The lowest few forms of each molecule and the lowest path's saddles were relaxed in ωB97X-D3(BJ), in def2-TZVP with def2-SVP on C and H. So were that path's intermediates, and the reactants' complex and the deepest one where the potential binds them by over 34 kJ/mol, in one whole spin. That functional also gave the harmonic vibrations (by finite differences), the dipoles, the Mayer bond orders and the Hirshfeld charges, whose free atoms are spherical, spin-restricted Hartree–Fock ones.", "energies": "Single points on those structures in def2-TZVPD, with no counterpoise correction. ωB97M-V is the main method, and each molecule has the spin that is lowest in it. Open shells are unrestricted, and so is a singlet saddle, pair's complex or molecule with a partly filled d shell, where ωB97X-D3(BJ) finds that lower. Those states were tested for stability only in that functional, from which the others start. The d⁰ molecules of Cr, Ru and Os were tested too, unless a doubt says otherwise, but are taken as open shells only where all four functionals prefer that by 8 kJ/mol or more, since exact exchange favours it. Other singlet molecules are restricted and untested. r²SCAN has no exact exchange, and usually puts barriers too low. Spin–orbit coupling is left out, but for the levels of free O, OH and halogen atoms, which are from separate first-order PBE0 runs in our DFT code.", "thermal_terms": "Ideal gases at 1 bar, of rigid rotors with unscaled harmonic vibrations, each in one conformer. The entropy of modes under about 100 cm⁻¹ is damped by Grimme's formula. All the methods share these terms.", "rates": "Transition-state theory from the free reactants over each saddle, with Eckart's tunnelling. That is in series with their meeting, as hard spheres 5 Å across, and with the products' parting, by detailed balance with such a meeting (or for a single product, with its falling apart at kT/h). They're forward rates, in the limit of high pressure, with any complex in a steady state. An error of 10 kJ/mol changes one eightfold at 300 °C. The shared entropies' error can be tenfold too, and isn't in the spread."}, "known_errors": ["Against measurements on small molecules, ωB97M-V missed three of our five marks. Its reaction enthalpies are off by 7 kJ/mol on average (8%) in 27 cases with no transition metal, which passed, and by 20 (24%) in 14 with one, which missed. Its 16 rates of abstraction are off threefold on average, which passed. Its 12 other rates are off twentyfold, and their changes between like cases by 106%, which missed. The worst are its only two of transition metals: Ti(NMe2)4 with NH3 is ten million times too slow, for no known reason, and Fe(CO)4 with H2, which changes spin, 20,000 times too fast. Its 20 activation energies are off by 7 kJ/mol (42%), which missed. In that order CCSD(T), which lacks that Ti case, is off by 6%, 16%, elevenfold, eightfold and 21%. Four more cases have no calculated rate. Nearly all the rates are of silanes and germanes, and none is of Mo, W, Ru, Rh or Ir, nor of an exchange between centres, a silylation, an addition to an oxo or a transfer of O.", "In 47 random cases with a rate, most of them small, a separate search from other random starts gave one over ten times higher in 1 (2%), by 300,000 times, and over ten times lower in 2.", "DFT refines only the potential's lowest saddle for a stage, unless that fails. "], "molecules": {"Pt(CH3)2(cod)": {"spin": "singlet", "reacting_bonds": ["Pt–C 2.06 Å, order 0.93"], "charges_e": ["Pt +0.36"], "dipole_D": 3.82, "symmetry_number": 2}, "HI": {"spin": "singlet", "reacting_bonds": ["H–I 1.61 Å, order 0.99"], "dipole_D": 0.51, "symmetry_number": 1}, "Pt(CH3)(cod)I": {"spin": "singlet", "reacting_bonds": ["Pt–I 2.58 Å, order 0.80"], "charges_e": ["Pt +0.35"], "dipole_D": 6.89, "symmetry_number": 1}, "CH4": {"spin": "singlet", "reacting_bonds": ["H–C 1.10 Å, order 1.00"], "dipole_D": 0.0, "symmetry_number": 12}}, "reaction_enthalpy_at_298_K_kJ_mol": {"ωB97M-V": -153.3, "PW6B95-D3(BJ)": -162.1, "PBE0-D3(BJ)": -157.9, "r²SCAN-D4": -153.2, "range": "8.9 kJ/mol, 6% of their mean size", "signs": "agree"}, "of_which_zero_point_kJ_mol": 11.0, "reaction_entropy_at_298_K_J_mol_K": -5.5, "ωB97M-V_reaction_free_energy_at_1_bar_kJ_mol": {"100 °C": -150.9, "200 °C": -149.7, "300 °C": -148.2, "400 °C": -146.5}, "paths": [{"whole_spin": "singlet", "tries": 240, "path": "The lowest found. A lower one may exist.", "stages": [{"imaginary_mode_cm-1": "1092i", "enthalpy_over_the_free_reactants_at_298_K_kJ_mol": {"ωB97M-V": 26.2, "PW6B95-D3(BJ)": 18.6, "PBE0-D3(BJ)": 6.8, "r²SCAN-D4": 7.7, "range": "19.4 kJ/mol, 131% of their mean size", "signs": "agree"}, "of_which_zero_point_kJ_mol": 2.8, "entropy_at_298_K_J_mol_K": -151.8, "parting": ["Pt–C 2.18 Å, order 0.64", "H–I 1.95 Å, order 0.52"], "forming": ["Pt–I 3.36 Å, order 0.18", "H–C 1.48 Å, order 0.32"], "other_bonds_between_the_two": ["Pt–H 1.90 Å, order 0.18"], "charge_on_the_first_reactants_atoms_e": 0.31, "structure_Å": "Pt 0.00 0.00 0.00; C 1.36 0.33 -1.67; H 2.44 0.25 -1.49; H 1.16 1.12 -2.41; H 1.01 -0.62 -2.11; C -1.44 0.88 -1.17; H -1.46 0.41 -2.16; H -2.45 0.79 -0.74; H -1.20 1.95 -1.29; C -1.47 -1.02 1.21; H -2.35 -1.12 0.58; C -1.21 0.24 1.76; H -1.91 1.05 1.51; C -0.31 0.54 2.94; H -0.87 0.37 3.88; H -0.07 1.61 2.89; C 1.01 -0.26 2.96; H 0.88 -1.22 3.48; H 1.75 0.31 3.54; C 1.59 -0.52 1.58; H 2.43 0.12 1.29; C 1.34 -1.63 0.80; H 2.03 -1.83 -0.02; C 0.40 -2.77 1.14; H 0.92 -3.50 1.80; H 0.17 -3.30 0.21; C -0.92 -2.32 1.79; H -0.81 -2.22 2.88; H -1.68 -3.11 1.64; I 1.49 2.97 0.42; H 1.19 1.35 -0.61"}]}], "rates": {"°C": [100, 200, 300, 400], "log10_rate_constant_cm3_per_molecule_and_s": {"ωB97M-V": [-17.7, -17.0, -16.5, -16.1], "PW6B95-D3(BJ)": [-16.7, -16.2, -15.8, -15.5], "PBE0-D3(BJ)": [-15.1, -14.9, -14.7, -14.6], "r²SCAN-D4": [-15.2, -15.0, -14.8, -14.7], "range": [2.6, 2.1, 1.8, 1.5]}, "ωB97M-V_log10_chance_per_collision": [-8.1, -7.4, -6.9, -6.6], "ωB97M-V_limited_at_300_°C_by": "a saddle", "ωB97M-V_tunnelling_factor_at_the_highest_saddle": [2.2, 1.6, 1.4, 1.3]}, "run_times": ["search over shapes, conformers and spins, with the learned potential OrbMol-v2, 2 runs (26 to 29 atoms): 118 to 180 s each on 16 vCPUs (AMD EPYC, Intel Xeon).", "ωB97X-D3(BJ) relaxations and vibrations, and single points in four functionals, in PySCF, 2 runs (26 to 29 atoms): 2,460 to 4,208 s each on 8 vCPUs (AMD EPYC).", "search over shapes, conformers and spins, with the learned potential OrbMol-v2, 2 runs (2 to 5 atoms): 7 to 9 s each on 4 vCPUs (Intel Xeon).", "ωB97X-D3(BJ) relaxations and vibrations, and single points in four functionals, in PySCF, 2 runs (2 to 5 atoms): 11 to 15 s each on 4 vCPUs (AMD EPYC).", "search for a reaction's path, with the learned potential OrbMol-v2, 2 runs (31 atoms): 1,320 to 1,437 s each on 16 vCPUs (Intel Xeon).", "ωB97X-D3(BJ) saddle search and vibrations, and single points in four functionals, in PySCF (31 atoms): 4,499 s on 16 vCPUs (AMD EPYC)."]}